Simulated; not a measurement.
{"property": "segregation of a dopant, solute or vacancy to a planar fault", "host": "GaN", "host_structure": "wurtzite", "fault": "prismatic stacking fault on (1 1 -2 0), with a shift of 1/2[1 -1 0 1]", "guest": "Se on a site of N, at a charge of +1", "series": ["Guests on sites of N at the prismatic stacking fault on (1 1 -2 0), with a shift of 1/2[1 -1 0 1] in wurtzite GaN"], "definition": "A segregation energy is that of the cell with the guest at a site, less that with it at the reference, 12.0 Å from the fault's middle. A negative one means that the fault binds the guest. The cell has a uniform background of opposite charge, and no free carriers. The record is for this charge alone, which needn't be the stable one.", "method": "r²SCAN, with plane waves and PAW, in a fixed periodic cell of 240 sites, in which the faults lie 24 Å apart and the guest 10.4 Å from its images. The learned potential PET-MAD, which knows no charge, relaxed 24 starts, with the guest or its neighbours pushed off each site. r²SCAN relaxed every atom, from each ideal site and from a form off it, shaken and without symmetry. The plane waves faded out smoothly about a cutoff of 510 eV, with Gaussian smearing of 0.01 eV, and energies are taken to zero width. The k-mesh was 2×2×1, shifted off Γ. The DFT code's search for lower electronic states ran on each final structure, and included magnetic ones. HSE06 and PBEsol repeated the main sites as single points on r²SCAN's structures, at 480 and 480 eV. The structures were scaled by 1.000 for PBEsol, which brings the pure host to that functional's own volume. There is no spin–orbit coupling, and no vibration or temperature. Neighbours are listed out to 2.37 Å, or to 1.22 times the nearest one's distance if that is more.", "known_errors": "No segregation energy has been checked against a measurement. Wider or longer cells moved ten guests' energies by 0.003 eV (3%) on average, and at most by 0.019. A search with about three times the starts, and harder shakes, changed one of 32 cases drawn at random by over 0.01 eV: an interstitial H, by 0.08. None of those guests had a lone pair.", "segregation_energy_on_the_site_nearest_the_fault's_middle_eV": {"r2SCAN": -0.474, "HSE06": -0.455, "PBEsol": -0.471}, "agreement": "The methods agree on the sign. They span 0.019, or 4% of their mean size.", "sites": [{"height_ang": -0.92, "segregation_energy_eV": {"r2SCAN": -0.474, "HSE06": -0.455, "PBEsol": -0.471}, "r2SCAN": {"without_the_guest": {"neighbours_ang": "1 Ga at 1.902, 1 Ga at 1.942, 1 Ga at 1.960, 1 Ga at 2.017", "bader_charge_e": -1.67}, "neighbours_ang": "1 Ga at 2.304, 1 Ga at 2.325, 1 Ga at 2.352, 1 Ga at 2.580", "move_off_the_site_ang": 0.45, "bader_charge_e": -0.96, "gap_on_a_mesh_that_misses_the_band_edges_eV": 3.08}}, {"height_ang": -2.49, "segregation_energy_eV": {"r2SCAN": 0.297, "HSE06": 0.308, "PBEsol": 0.285}, "r2SCAN": {"without_the_guest": {"neighbours_ang": "1 Ga at 1.914, 1 Ga at 1.936, 2 Ga at 1.947", "bader_charge_e": -1.66}, "neighbours_ang": "1 Ga at 2.270, 1 Ga at 2.312, 1 Ga at 2.322, 1 Ga at 2.330", "move_off_the_site_ang": 0.04, "bader_charge_e": -0.9, "gap_on_a_mesh_that_misses_the_band_edges_eV": 3.12}}, {"height_ang": -4.07, "segregation_energy_eV": {"r2SCAN": -0.047}, "r2SCAN": {"without_the_guest": {"neighbours_ang": "2 Ga at 1.944, 2 Ga at 1.953", "bader_charge_e": -1.67}, "neighbours_ang": "2 Ga at 2.319, 1 Ga at 2.334, 1 Ga at 2.341", "move_off_the_site_ang": 0.03, "bader_charge_e": -0.93, "gap_on_a_mesh_that_misses_the_band_edges_eV": 3.1}}, {"height_ang": -5.66, "segregation_energy_eV": {"r2SCAN": -0.012}, "r2SCAN": {"without_the_guest": {"neighbours_ang": "3 Ga at 1.946, 1 Ga at 1.954", "bader_charge_e": -1.67}, "neighbours_ang": "3 Ga at 2.322, 1 Ga at 2.336", "move_off_the_site_ang": 0.03, "bader_charge_e": -0.93, "gap_on_a_mesh_that_misses_the_band_edges_eV": 3.1}}, {"height_ang": -10.44, "segregation_energy_eV": {"r2SCAN": 0.001}, "r2SCAN": {"without_the_guest": {"neighbours_ang": "3 Ga at 1.946, 1 Ga at 1.953", "bader_charge_e": -1.67}, "neighbours_ang": "3 Ga at 2.321, 1 Ga at 2.336", "move_off_the_site_ang": 0.03, "bader_charge_e": -0.93, "gap_on_a_mesh_that_misses_the_band_edges_eV": 3.06}}, {"height_ang": 12.03, "role": "the reference", "stands_at_eV": 0.0, "r2SCAN": {"without_the_guest": {"neighbours_ang": "3 Ga at 1.946, 1 Ga at 1.953", "bader_charge_e": -1.67}, "neighbours_ang": "3 Ga at 2.321, 1 Ga at 2.336", "move_off_the_site_ang": 0.03, "bader_charge_e": -0.93, "gap_on_a_mesh_that_misses_the_band_edges_eV": 3.06}}], "clean_fault_r2SCAN": {"energy_mJ_per_m2": 1021, "expansion_along_the_normal_ang": 0.185, "volume_for_each_site_ang3": 11.47}, "perfect_crystal_r2SCAN": {"space_group": "P6_3mc (186)", "unstrained_cell_to_which_the_indices_refer": {"a_ang": 3.184, "b_ang": 3.184, "c_ang": 5.184, "alpha": 90.0, "beta": 90.0, "gamma": 120.0}, "bulk_modulus_at_fixed_shape_and_sites_GPa": 197, "unstrained_gap_eV": 2.37}, "structures_r2SCAN": {"about": "The atoms are those nearest the guest, in Å from it, with z along the fault's normal.", "cell_ang": [[10.369, 0.0, 0.0], [0.0, 11.029, 0.0], [-2.592, 0.0, 24.063]], "at_a_height_of_-0.92_ang": ["Se 0.000 0.000 0.000", "Ga -0.824 0.656 -2.049", "Ga -0.834 -0.642 2.073", "Ga 2.304 -0.447 -0.138", "Ga -0.737 -2.471 -0.076", "N -0.042 -2.422 1.740", "N -0.044 2.392 -1.821", "N 2.629 0.468 -1.761", "N 2.644 -0.463 1.762", "N -2.703 0.458 -1.758", "Ga -0.680 3.186 -0.175", "N -2.708 -0.486 1.774", "Ga -3.253 -0.466 -0.140", "N -0.043 -0.446 -3.377", "N -0.033 0.414 3.392", "Ga 1.910 2.281 -1.734", "Ga 1.926 -2.332 1.721", "N 2.600 -2.386 -0.131", "N -0.042 3.128 1.692", "N -2.645 -2.388 -0.127"], "at_the_reference": ["Se 0.000 0.000 0.000", "Ga -0.789 -2.182 0.000", "Ga -0.791 1.081 1.897", "Ga -0.791 1.081 -1.897", "Ga 2.336 -0.005 0.000", "Ga -3.235 -0.005 0.000", "N 2.639 0.935 1.636", "N 2.639 0.935 -1.636", "N 2.639 -1.893 0.000", "N -0.030 2.814 1.643", "N -0.030 2.814 -1.643", "N -0.029 -2.827 1.628", "N -0.029 -2.827 -1.628", "N -0.028 0.001 3.271", "N -0.028 0.001 -3.271", "N -2.685 0.934 1.636", "N -2.685 0.934 -1.636", "N -2.685 -1.892 0.000"]}, "run_times": ["r²SCAN relaxation of the perfect crystal, in the DFT code (4 atoms): 12 s on 8 vCPUs (AMD EPYC).", "a search of a boundary's structures on the learned potential PET-MAD (60 atoms): 46 s on 16 vCPUs (AMD EPYC).", "r²SCAN relaxation of a fault, with single points of it and of the perfect crystal, in the DFT code (60 atoms): 368 s on 16 vCPUs (AMD EPYC).", "a search of a guest's sites and forms on the learned potential PET-MAD (240 atoms): 154 s on 16 vCPUs (AMD EPYC).", "r²SCAN runs of the wide cell without a guest, in the DFT code, 2 runs (240 atoms): 36 to 142 s each on 16 vCPUs (AMD EPYC, Intel Xeon).", "r²SCAN relaxation and single point of a guest at one site, in the DFT code, 12 runs (240 atoms): 467 to 1,635 s each on 16 vCPUs (AMD EPYC, Intel Xeon).", "HSE06 single points on r²SCAN's structures, in the DFT code (240 atoms): 6,562 s on 32 vCPUs (AMD EPYC 9755).", "PBEsol search for the perfect crystal's volume, in the DFT code (4 atoms): 4 s on 8 vCPUs (AMD EPYC).", "PBEsol single points on r²SCAN's structures, in the DFT code, 3 runs (240 atoms): 252 to 354 s each on 16 vCPUs (Intel Xeon)."]}